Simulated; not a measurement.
{"formula": "Sc4AsS3", "space_group": "Cmmm", "property": "orbital make-up of the electronic states", "method": {"name": "r²SCAN, with Löwdin's projections of the states", "program": "our DFT code", "known_error": "In our tests on 61 crystals, our DFT code and VASP agreed within 0.05 eV on a centre and 1 point on a share nine times in ten, but another choice of orbitals often changes a share by 10 to 60% of itself, and typically moves a centre by 0.1 eV, or by 0.3 for an early metal's d and 0.7 for a metal's p."}, "notes": ["Our DFT code projects the states on free atoms' orbitals, made orthogonal by Löwdin's method, and our own script averages over energy, so counts and shares are approximate.", "A shell's centre is the mean energy of the middle 80% of its filled states, over all its element's atoms, and its marks are the means around their 10% and 90% points. Its count includes its share of the bonds, so a formally empty shell has one too.", "Energies are from the Fermi level, and states are counted down to −17 eV. A shell may have gaps between its marks, so its centre is a mean and needn't be a level. Weight in a distant band can pull a mark far out, and the centre too.", "Densities of states are of both spins, and are converged to about 5%, except beside narrow peaks and in dips. Those at the Fermi level are averaged over about 0.1 eV, so beside a steep edge they take in its tail.", "The rest of the states lies in shells that aren't named, such as most elements' outer s, or in no orbital, as between the atoms. Most metals' empty p shells aren't projected on, so their neighbours' counts and shares take in part of that weight.", "The d shell of Sc is wide enough to take in part of the neighbours' states, so its weight in the filled states and at the Fermi level can be too high."], "structure": {"cell": {"a": 7.466, "b": 10.554, "c": 3.735}, "sites": [["Sc", "4g", 0.2465, 0, 0], ["Sc", "4j", 0, 0.2483, 0.5], ["As", "2c", 0.5, 0, 0.5], ["S", "2d", 0, 0, 0.5], ["S", "4e", 0.25, 0.25, 0]], "relaxed_in": "r²SCAN", "starting_structure": "a guess, made by putting other elements into a known structure and scaling its cell"}, "values": {"filled_shells": {"Sc 3d": {"electrons_per_atom": 1.9, "centre_eV": -3.57, "lower_mark_eV": null, "upper_mark_eV": -0.3}, "As 4s": {"electrons_per_atom": 1.5, "centre_eV": -11.84, "lower_mark_eV": -12.1, "upper_mark_eV": -10.8}, "As 4p": {"electrons_per_atom": 4.1, "centre_eV": -3.57, "lower_mark_eV": -5.7, "upper_mark_eV": -2.6}, "S 3p": {"electrons_per_atom": 4.8, "centre_eV": -5.58, "lower_mark_eV": -6.8, "upper_mark_eV": -4.3}}, "states_at_the_fermi_level_per_eV_per_atom": 0.46, "mean_states_per_eV_per_atom_in_ranges_from_the_fermi_level": {"−1.5 to 0 eV": 0.24, "−0.3 to 0 eV": 0.39, "0 to 0.3 eV": 0.51, "0 to 1.5 eV": 0.91}, "shares_at_the_fermi_level_percent": {"Sc 3d": 86, "S 3p": 5, "As 4p": 2, "the rest": 7}, "states_at_the_fermi_level_per_eV_per_atom_of_its_element": {"Sc 3d": 0.8, "As 4s": 0.003, "As 4p": 0.09, "S 3p": 0.058}}, "ground_state": {"method": "r²SCAN", "program": "our DFT code", "energy_above_hull_meV_per_atom": 12, "magnetic_order": "none"}, "notes_on_the_results": {"notes": ["Part of Sc 3d lies far down, among the s bands, which pull its lower mark down to −9.5 eV, so that isn't given as a value.", "Within 1.5 eV of the Fermi level the density of states, per eV and atom and averaged over about 0.1 eV, is highest (1.60) at the upper end of that range. Within 1.5 eV of the Fermi level it is lowest (0.078) at the lower end of that range."]}, "run_times": {"this_property": ["Our DFT code, r²SCAN single point with density of states (8 atoms, 360 k-points, 2,178-point k-mesh for the density of states): 20 s on 16 vCPUs (AMD EPYC)."]}}